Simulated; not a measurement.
{"material": "I-42d CdSnP₂(101) on P3₁21 Te(10-10)", "family": "junctions of semiconductors and insulators", "design": {"substrate": "Te", "film": "CdSnP2", "fit": 1}, "method": "One abrupt interface between two stoichiometric slabs in vacuum, at 0 K, with the film strained to the substrate. Indices are on the axes of each space group's standard setting. Each crystal was relaxed beforehand in r²SCAN+rVV10 in VASP. The learned potential PET-MAD ranked its faces and endings, and with D3 chose the arrangement, and but for magnetic metals and some other magnets set the film's thinning and inner displacements and each slab's far face, which DFT holds as they are. r²SCAN+rVV10 in our DFT code (PAW, 480 eV, dipole correction) relaxed up to 6 Å on each side of the interface, and the same atoms of each slab alone, for up to three pairs of endings. The values are those of the pair with the highest work of separation less the cost of its two cuts, which is the potential's less what the bare slabs gain in DFT. Band edges are those of the unstrained bulk crystals in HSE06, plus any spin–orbit shift from r²SCAN in VASP, lined up by the atoms' potentials in each slab's middle, and followed to the interface along any field there.", "check_against_measurements": {"summary": "The valence offsets were compared with published measurements on 103 pairs, whatever face was measured, and the conduction offsets on 40, many of them derived from measured gaps. They were 0.91 and 0.93 eV off (root mean square). Half of the valence offsets were within 0.38 eV, but 19 missed by over 1 eV, and the worst by 3.9 eV. Sorted afterwards, those with a face that is said to be made neutral by a partly filled plane, or with a warning of a field, did no better than predicting no change, and those with a gap of over 6 eV were about 1.2 eV off. The work and the dipole are unchecked. About a fifth of the library was added after this comparison: most of its magnets, ordered alloys and semimetals, every crystal of over 24 atoms, and those with Pr, Nd or a noble gas.", "properties": {"valence offset": {"bar": "missed, with a mean error in a change of 0.92 eV, against a bar of 0.35 and 1.76 for predicting no change", "least_change_taken_as_resolved": "0.95 eV"}, "conduction offset": {"bar": "missed, with a mean error in a change of 0.70 eV, against a bar of 0.35 and 1.42 for predicting no change", "least_change_taken_as_resolved": "0.95 eV"}}}, "known_limit": "Our DFT code often warns that a k-mesh, which is shifted off Γ, lacks the crystal's symmetry. For 107 bulk crystals with that warning, the HSE06 gaps were within 0.1 eV of VASP's. Its effect on the slabs is untested.", "warnings": ["Nothing tests how far the two crystals would react in time, or whether this interface could be grown. Other faces, endings or oxygen contents can give very different values."], "caution": "Some of these results are doubtful; see the notes after them.", "substrate": {"formula": "Te", "space_group": "P3_121", "lattice_lengths_A": [4.467, 4.467, 5.95], "face": "(10-10)", "cells_in_the_ending": 1, "outer_planes_before_relaxing": "Te, Te at 1.0 Å, Te at 2.1 Å", "hse06_gap_eV": 0.41, "r2scan_rvv10_gap_without_spin_orbit_coupling_eV": 0.34, "spin_orbit_coupling_included": true, "bare_ionisation_energy_eV": 4.7, "bare_electron_affinity_eV": 4.29}, "film": {"formula": "CdSnP2", "space_group": "I-42d", "lattice_lengths_A": [5.911, 5.911, 11.564], "face": "(101)", "cells_in_the_ending": 2, "outer_planes_before_relaxing": "P, Cd₂ at 0.7 Å, P₂ at 1.4 Å, Sn₂ at 2.0 Å", "on_the_relaxed_bare_face": "each element's outermost atom lies at a depth of 0.0 Å for P, 0.8 Å for Cd and 1.6 Å for Sn", "note": "The lattice lengths are the unstrained crystal's, and the bare levels the strained film's.", "hse06_gap_eV": 1.2, "r2scan_rvv10_gap_without_spin_orbit_coupling_eV": 0.82, "spin_orbit_coupling_included": true, "bare_ionisation_energy_eV": 5.21, "bare_electron_affinity_eV": 4.01}, "fit": "2 cells of CdSnP₂(101) on 3 of Te(10-10), with [010] along [0001], in 79.7 Å² and 134 atoms; the film is strained by +3.2% and +0.7% in the plane and −1.5% along its normal", "values": {"valence_offset_eV": -0.83, "conduction_offset_eV": -0.04, "work_of_separation_J_per_m2": 0.58, "shortest_distance_across_A": 2.5, "interface_dipole_eV": -0.32, "alignment": "between types I and II, as the two conduction edges are nearly level"}, "standard_errors": {}, "definitions": {"valence_offset_eV": "The film's valence edge less the substrate's.", "conduction_offset_eV": "The film's conduction edge less the substrate's.", "work_of_separation_J_per_m2": "The energy to part the interface into two relaxed slabs, with the film still strained.", "shortest_distance_across_A": "The shortest distance between an atom of the substrate and one of the film.", "interface_dipole_eV": "How far joining raises the film's levels against the substrate's, from where a common vacuum level puts them."}, "search": ["the learned potential PET-MAD, with D3's dispersion, relaxed 64 placings of 2 pairs of endings, and has a work of separation of 0.64 J/m² for this one", "Te ends, before relaxing and in one cell of its face, in Te, Te at 1.0 Å, Te at 2.1 Å", "CdSnP₂(101) is made neutral by a partly filled outer plane, and ends, before relaxing and in 2 cells of its face, in P, Cd₂ at 0.7 Å, P₂ at 1.4 Å, Sn₂ at 2.0 Å"], "other_endings": ["in the same DFT with CdSnP₂ ending in Cd, P at 0.7 Å, Cd at 1.3 Å, P₂ at 2.0 Å, which ranks 0.07 J/m² behind: valence offset −0.12 eV, conduction offset +0.67 eV, dipole +0.63 eV and work of separation 0.47 J/m², with a bare ionisation energy of 5.45 eV for CdSnP₂ and P–Te nearest across (its joined cell's furthest atom, of Te, moved 2.23 Å; less sure, for a rearranged joined cell and a rearranged bare slab)"], "bonding": "shortest distance across 2.50 Å (P–Te, the film's atom first); contacts within 1.17 times their covalent radii and 0.7 Å of both atoms' shortest: P–Te 3.8 per nm² at 2.50–2.87 Å, Sn–Te 1.3 per nm² at 2.82 Å, Cd–Te 5.0 per nm² at 2.84–3.17 Å", "structure": {"cell_A": [[0.0, 5.95, 0.0], [-13.4, 0.0, 0.0], [0.0, 0.0, 61.44]], "symbols": "Te Te Te Te Te Te Te Te Te Te Te Te Te Te Te Te Te Te Te Te Te Te Te Te Te Te Te Te Te Te Te Te Te Te Te Te Te Te Te Te Te Te Te Te Te Te Te Te Te Te Te Te Te Te P Cd Cd P P Sn Sn P P Sn Sn P P Cd Cd P P Cd Cd P P Sn Sn P P Sn Sn P P Cd Cd P P Cd Cd P P Sn Sn P P Sn Sn P P Cd Cd P P Cd Cd P P Sn Sn P P Sn Sn P P Cd Cd P P Cd Cd P P Sn Sn P P Sn Sn P P Cd Cd P", "substrate_atoms": 54, "positions_from_the_learned_potential_A": [[-6.18, 5.84, 6.6], [-7.86, 1.9, 7.52], [-6.12, 3.88, 8.63], [-8.36, 5.94, 10.52], [-5.65, 1.98, 11.54], [-8.34, 3.97, 12.56], [-6.11, 0.0, 14.38], [-7.88, 1.98, 15.4], [-6.11, 3.97, 16.43], [-8.34, 0.0, 18.25], [-5.65, 1.98, 19.27], [-8.34, 3.97, 20.3], [-6.11, 0.0, 22.12], [-7.88, 1.98, 23.14], [-6.11, 4.26, 24.45], [-8.43, 5.88, 25.72], [-5.27, 0.23, 26.61], [-8.08, 3.52, 27.39], [-1.72, 5.84, 6.6], [-3.4, 1.9, 7.52], [-1.65, 3.88, 8.63], [-3.89, 5.94, 10.52], [-1.18, 1.98, 11.54], [-3.87, 3.97, 12.56], [-1.64, 0.0, 14.38], [-3.42, 1.98, 15.4], [-1.64, 3.97, 16.43], [-3.87, 0.0, 18.25], [-1.18, 1.98, 19.27], [-3.87, 3.97, 20.3], [-1.64, 0.0, 22.12], [-3.42, 1.98, 23.14], [-1.66, 3.97, 24.15], [-3.0, 5.1, 27.72], [-1.21, 1.9, 26.89], [-4.41, 2.94, 29.02], [-10.65, 5.84, 6.6], [-12.33, 1.9, 7.52], [-10.58, 3.88, 8.63], [-12.83, 5.94, 10.52], [-10.12, 1.98, 11.54], [-12.81, 3.97, 12.56], [-10.57, 0.0, 14.38], [-12.35, 1.98, 15.4], [-10.57, 3.97, 16.43], [-12.81, 0.0, 18.25], [-10.12, 1.98, 19.27], [-12.81, 3.97, 20.3], [-10.57, 0.0, 22.12], [-12.35, 1.98, 23.14], [-10.59, 3.92, 24.18], [-12.87, 5.91, 25.95], [-10.35, 1.58, 27.27], [-12.81, 4.32, 28.54], [-3.35, 2.27, 54.84], [-5.77, 1.78, 54.04], [-10.36, 4.5, 54.07], [-8.1, 2.95, 53.85], [-1.98, 0.68, 54.22], [-9.88, 1.17, 53.21], [-3.24, 4.4, 53.26], [-5.36, 5.69, 52.57], [-11.78, 2.81, 52.67], [-7.34, 4.34, 51.82], [-0.65, 1.59, 52.1], [-9.24, 5.84, 51.12], [-2.53, 3.04, 51.24], [-11.35, 4.4, 50.62], [-4.51, 1.41, 50.69], [-6.5, 2.91, 49.94], [-13.29, 0.1, 50.09], [-8.53, 1.51, 49.33], [-1.83, 4.48, 49.33], [-10.58, 2.94, 48.64], [-3.88, 5.92, 48.64], [-12.58, 1.5, 48.03], [-5.88, 4.47, 48.03], [-7.91, 5.88, 47.38], [-1.21, 2.9, 47.38], [-9.92, 4.47, 46.74], [-3.22, 1.49, 46.74], [-11.92, 5.93, 46.12], [-5.22, 2.95, 46.12], [-0.56, 4.48, 45.44], [-7.26, 1.5, 45.44], [-9.28, 3.0, 44.79], [-2.58, 0.02, 44.79], [-11.3, 1.51, 44.14], [-4.6, 4.48, 44.14], [-13.35, 2.94, 43.46], [-6.65, 5.92, 43.46], [-1.95, 1.5, 42.84], [-8.65, 4.47, 42.84], [-10.68, 5.88, 42.2], [-3.98, 2.9, 42.2], [-12.7, 4.47, 41.55], [-6.0, 1.49, 41.55], [-1.3, 5.93, 40.93], [-8.0, 2.95, 40.93], [-3.34, 4.48, 40.25], [-10.04, 1.5, 40.25], [-12.05, 3.0, 39.6], [-5.35, 0.02, 39.6], [-0.68, 1.51, 38.95], [-7.38, 4.48, 38.95], [-2.73, 2.94, 38.27], [-9.43, 5.92, 38.27], [-4.73, 1.5, 37.65], [-11.43, 4.47, 37.65], [-0.06, 5.88, 37.01], [-6.76, 2.9, 37.01], [-2.08, 4.47, 36.37], [-8.78, 1.49, 36.37], [-4.07, 5.93, 35.75], [-10.77, 2.95, 35.75], [-6.11, 4.48, 35.07], [-12.81, 1.5, 35.07], [-1.42, 2.99, 34.42], [-8.11, 0.03, 34.4], [-3.41, 1.48, 33.76], [-10.07, 4.43, 33.77], [-5.45, 2.95, 33.14], [-12.12, 5.89, 33.14], [-7.4, 1.47, 32.44], [-0.74, 4.46, 32.51], [-2.72, 5.88, 31.79], [-9.4, 2.92, 31.76], [-4.86, 4.54, 31.29], [-11.43, 1.45, 31.24], [-6.61, 0.22, 30.42], [-0.04, 2.87, 30.65], [-8.6, 4.6, 29.98], [-2.07, 1.37, 29.75], [-10.83, 5.88, 29.26]], "relaxed_positions_A": [[-6.18, 5.84, 6.6], [-7.86, 1.9, 7.52], [-6.12, 3.88, 8.63], [-8.36, 5.94, 10.52], [-5.65, 1.98, 11.54], [-8.34, 3.97, 12.56], [-6.11, 0.0, 14.38], [-7.88, 1.98, 15.4], [-6.11, 3.97, 16.43], [-8.34, 0.0, 18.25], [-5.65, 1.98, 19.27], [-8.34, 3.97, 20.3], [-6.11, 0.0, 22.12], [-7.88, 1.98, 23.14], [-6.12, 4.14, 24.32], [-8.39, 5.67, 25.95], [-4.94, 0.36, 26.46], [-8.07, 3.39, 27.49], [-1.72, 5.84, 6.6], [-3.4, 1.9, 7.52], [-1.65, 3.88, 8.63], [-3.89, 5.94, 10.52], [-1.18, 1.98, 11.54], [-3.87, 3.97, 12.56], [-1.64, 0.0, 14.38], [-3.42, 1.98, 15.4], [-1.64, 3.97, 16.43], [-3.87, 0.0, 18.25], [-1.18, 1.98, 19.27], [-3.87, 3.97, 20.3], [-1.64, 0.0, 22.12], [-3.42, 1.98, 23.14], [-1.67, 3.99, 24.12], [-3.07, 4.83, 27.72], [-1.07, 1.94, 27.01], [-4.54, 2.83, 29.09], [-10.65, 5.84, 6.6], [-12.33, 1.9, 7.52], [-10.58, 3.88, 8.63], [-12.83, 5.94, 10.52], [-10.12, 1.98, 11.54], [-12.81, 3.97, 12.56], [-10.57, 0.0, 14.38], [-12.35, 1.98, 15.4], [-10.57, 3.97, 16.43], [-12.81, 0.0, 18.25], [-10.12, 1.98, 19.27], [-12.81, 3.97, 20.3], [-10.57, 0.0, 22.12], [-12.35, 1.98, 23.14], [-10.59, 3.95, 24.18], [-12.82, 5.77, 25.96], [-10.53, 1.2, 27.33], [-12.86, 4.0, 28.51], [-3.3, 2.29, 54.89], [-5.71, 1.8, 54.09], [-10.31, 4.53, 54.12], [-8.05, 2.97, 53.9], [-1.93, 0.71, 54.27], [-9.83, 1.19, 53.26], [-3.19, 4.42, 53.31], [-5.31, 5.71, 52.62], [-11.73, 2.84, 52.73], [-7.29, 4.36, 51.87], [-0.6, 1.61, 52.15], [-9.19, 5.86, 51.17], [-2.47, 3.07, 51.29], [-11.3, 4.42, 50.67], [-4.45, 1.43, 50.74], [-6.44, 2.94, 49.99], [-13.23, 0.12, 50.15], [-8.47, 1.53, 49.38], [-1.77, 4.51, 49.38], [-10.52, 2.97, 48.7], [-3.82, 5.94, 48.7], [-12.52, 1.52, 48.08], [-5.82, 4.49, 48.08], [-7.85, 5.9, 47.44], [-1.15, 2.93, 47.44], [-9.87, 4.49, 46.79], [-3.17, 1.52, 46.79], [-11.86, 5.95, 46.17], [-5.16, 2.98, 46.17], [-0.5, 4.5, 45.49], [-7.2, 1.52, 45.49], [-9.22, 3.02, 44.84], [-2.52, 0.05, 44.84], [-11.25, 1.53, 44.19], [-4.55, 4.51, 44.19], [-13.3, 2.97, 43.51], [-6.6, 5.94, 43.51], [-1.9, 1.52, 42.89], [-8.6, 4.49, 42.89], [-10.63, 5.9, 42.25], [-3.93, 2.93, 42.25], [-12.64, 4.49, 41.61], [-5.94, 1.52, 41.61], [-1.24, 5.95, 40.99], [-7.94, 2.98, 40.99], [-3.28, 4.5, 40.31], [-9.98, 1.52, 40.31], [-12.0, 3.02, 39.66], [-5.3, 0.05, 39.66], [-0.62, 1.53, 39.01], [-7.32, 4.51, 39.01], [-2.67, 2.97, 38.32], [-9.37, 5.94, 38.32], [-4.68, 1.52, 37.71], [-11.38, 4.49, 37.71], [-0.0, 5.9, 37.07], [-6.7, 2.93, 37.07], [-2.02, 4.49, 36.42], [-8.72, 1.52, 36.42], [-4.02, 5.95, 35.8], [-10.72, 2.98, 35.8], [-6.06, 4.5, 35.12], [-12.76, 1.52, 35.12], [-1.36, 3.03, 34.46], [-8.05, 0.06, 34.46], [-3.34, 1.5, 33.79], [-10.01, 4.46, 33.82], [-5.41, 2.97, 33.21], [-12.06, 5.91, 33.19], [-7.35, 1.5, 32.49], [-0.67, 4.48, 32.51], [-2.69, 5.87, 31.82], [-9.34, 2.96, 31.83], [-4.82, 4.53, 31.33], [-11.37, 1.5, 31.31], [-6.54, 0.23, 30.48], [-0.08, 2.75, 30.73], [-8.55, 4.64, 30.0], [-2.13, 1.2, 29.66], [-10.84, 5.82, 29.42]], "largest_force_eV_per_A": 0.034}, "notes_on_the_results": {"warnings": ["CdSnP₂'s bare levels, and so the dipole, are those of its partly filled plane, and may be far from a real surface's. So may the line-up, where the crystals hardly bond.", "The joined cell has rearranged, moving an atom of Te in Te by 2.2 Å, and another search could end elsewhere.", "Alone, the slab of CdSnP₂ has rearranged, moving an atom of Cd by 2.2 Å. Its bare levels are that slab's, and the work is measured against it."]}, "run_times": ["structure search with the learned potential PET-MAD and D3 (134 atoms): 334 s on 16 vCPUs (AMD EPYC).", "r²SCAN+rVV10 potentials and edges of a bulk crystal in our DFT code, 2 runs (3 to 8 atoms): 4 to 12 s each on 16 vCPUs (AMD EPYC).", "HSE06 band edges of a bulk crystal in our DFT code, 2 runs (3 to 8 atoms): 7 to 9 s each on 16 vCPUs (AMD EPYC).", "r²SCAN+rVV10 relaxation of a slab in our DFT code, 5 runs (54 to 134 atoms): 102 to 1,037 s each on 16 vCPUs (AMD EPYC, Intel Xeon).", "r²SCAN+rVV10 single point of a slab in our DFT code, 5 runs (54 to 134 atoms): 34 to 589 s each on 16 vCPUs (AMD EPYC, Intel Xeon)."]}